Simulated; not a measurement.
{"formula": "Ba3Pt4Ga4", "space_group": "Cmcm", "property": "plasma frequency and Fermi velocity", "method": {"name": "r²SCAN", "program": "The DFT code and BoltzTraP2 26.3.1", "known_error": "In our tests on 28 metals, its plasma frequencies missed the measured ones by 13% in the median and were mostly too high, most of all in the magnets Fe and FeSn, at 1.7 and 2.6 times the measured."}, "notes": ["BoltzTraP2 interpolated the bands from 1242 irreducible k-points. The sums over the Fermi surface are at 300 K, without spin–orbit coupling. The plasma frequency is Drude's, unscreened. All electrons are taken to have one mean free path λ, which isn't calculated. Correlations that make electrons heavier are left out."], "structure": {"cell": {"a": 10.563, "b": 8.142, "c": 12.231}, "sites": [["Ba", "4c", 0, -0.0159, 0.25], ["Ba", "8e", 0.226, 0, 0], ["Pt", "8f", 0, 0.3215, 0.5749], ["Pt", "8g", 0.191, 0.3073, 0.25], ["Ga", "8f", 0, 0.358, 0.1251], ["Ga", "8g", 0.1323, 0.61, 0.25]], "relaxed_in": "r²SCAN", "starting_structure": "a guess, made by putting other elements into another crystal's structure, and relaxing or resizing it with learned potentials"}, "values": {"plasma_frequency_eV": 2.79, "rms_fermi_velocity_1e5_m_per_s": 4.16, "resistivity_times_mean_free_path_1e-16_ohm_m2": 28.5, "lowest_plasma_frequency_eV": 2.31, "highest_plasma_frequency_eV": 3.21, "resistivity_times_mean_free_path_along_best_axis_1e-16_ohm_m2": 23.7, "resistivity_times_mean_free_path_along_worst_axis_1e-16_ohm_m2": 37.9}, "ground_state": {"method": "r²SCAN", "program": "dft", "energy_above_hull_meV_per_atom": 56, "magnetic_order": "none"}, "notes_on_the_results": {"notes": ["The plasma frequency is 3.21 eV along c, 2.79 along a and 2.31 along b, with a root mean square of 2.79. On their own k-mesh, these sums have 0.41 states per eV and atom at the Fermi level.", "The resistivity times λ is 23.7 × 10⁻¹⁶ Ω m² along c, 27.3 along a and 37.9 along b, with a harmonic mean of 28.5."]}, "run_times": {"this_property": ["r²SCAN single point with band energies, 10 runs (22 atoms, 96 k-points): from 11 s (bands at 32 k-points) to 3.3 min (bands at 621 k-points) on 16 vCPUs, summing to 18 min.", "BoltzTraP2, band interpolation and Boltzmann transport, 5 runs (22 atoms): from 3 s (8 bands, 32 irreducible k-points) to 10 s (9 bands, 1,242 irreducible k-points) on 4 vCPUs (AMD EPYC), summing to 24 s.", "Together these used 4.8 vCPU-hours."]}}